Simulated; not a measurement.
{"formula": "YAs3O9", "space_group": "Cc", "property": "effective masses", "method": {"name": "r²SCAN without spin–orbit coupling or phonons, as the bare bands' conductivity masses, averaged over each edge's carriers at 300 K", "program": "The DFT code and BoltzTraP2 26.3.1", "known_error": "We have no test on bands as narrow as its holes', whose masses depend strongly on the functional, and whose real carriers often hop as small polarons, while in our tests the electrons' masses of 12 semiconductors were 8% off HSE06's."}, "notes": ["A carrier's mass is the harmonic mean over directions.", "The distance to the next band is the least at one k-point, among the states within 0.1 eV of the edge.", "Coordinates of k are in the reciprocal axes of the conventional cell.", "The remaining notes are on the crystal's structure and ground state.", "The gap in r²SCAN is typically 20 to 30% too narrow, by our tests."], "structure": {"cell": {"a": 14.724, "b": 6.96, "c": 10.48, "beta": 128.08}, "sites": [["Y", "4a", 0, 0.2298, 0], ["As", "4a", 0.1464, 0.4187, 0.8317], ["As", "4a", 0.2606, 0.0714, 0.7826], ["As", "4a", 0.3542, 0.3905, 0.6691], ["O", "4a", 0.0558, 0.3177, 0.8525], ["O", "4a", 0.0982, 0.4853, 0.1577], ["O", "4a", 0.1304, 0.0138, 0.6216], ["O", "4a", 0.2212, 0.4001, 0.4761], ["O", "4a", 0.2581, 0.2569, 0.8939], ["O", "4a", 0.3413, 0.1626, 0.7252], ["O", "4a", 0.3435, 0.0946, 0.4151], ["O", "4a", 0.3607, 0.4456, 0.287], ["O", "4a", 0.463, 0.3802, 0.6642]], "relaxed_in": "r²SCAN", "starting_structure": "a guess, made by putting other elements into another crystal's structure, and relaxing or resizing it with learned potentials"}, "values": {"electron_mass_mₑ": 0.65, "electron_masses_by_direction_mₑ": {"at 4° from [10−1]": 0.6, "along b": 0.63, "at 20° from [101]": 0.74}, "electron_density_of_states_mass_mₑ": 0.63, "effective_density_of_conduction_states_at_300_K_per_cm3": 1.3e+19, "conduction_bottom_at": "Γ", "distance_to_the_next_conduction_band_eV": 0.94, "hole_mass_mₑ": 7.0, "hole_masses_by_direction_mₑ": {"at 8° from the normal to the bc plane": 4.7, "at 8° from c": 6.9, "along b": 14}, "hole_density_of_states_mass_mₑ": 8.1, "effective_density_of_valence_states_at_300_K_per_cm3": 5.8e+20, "valence_top_at": "near k = (0.53, 0, −0.63)", "distance_to_the_next_valence_band_eV": 0.0}, "ground_state": {"method": "r²SCAN", "program": "dft", "energy_above_hull_meV_per_atom": 46, "magnetic_order": "none"}, "run_times": {"this_property": ["r²SCAN single point with band energies, 5 runs (26 atoms, 24 k-points): from 20 s (bands at 44 k-points) to 85 s (bands at 320 k-points) on 16 vCPUs (AMD EPYC), summing to 5.0 min.", "r²SCAN single point with band energies (26 atoms, 24 k-points, bands at 1 k-point): 22 s on 4 vCPUs (AMD EPYC).", "BoltzTraP2, band interpolation and Boltzmann transport (26 atoms, 9 bands, 373 irreducible k-points): 5 s on 4 vCPUs (Intel Xeon).", "Together these used 81 vCPU-minutes."]}}